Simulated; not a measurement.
{"material": "I4/mmm TiGa₃(001) on F-43m InP(100)", "family": "metals on semiconductors and insulators", "design": {"substrate": "InP", "film": "TiGa3", "fit": 1}, "method": "One abrupt interface between two stoichiometric slabs in vacuum, at 0 K, with the film strained to the substrate. Indices are on the axes of each space group's standard setting. Each crystal was relaxed beforehand in r²SCAN+rVV10 in VASP. The learned potential PET-MAD ranked its faces and endings, and with D3 chose the arrangement, and but for magnetic metals and some other magnets set the film's thinning and inner displacements and each slab's far face, which DFT holds as they are. r²SCAN+rVV10 in our DFT code (PAW, 480 eV, dipole correction) relaxed up to 6 Å on each side of the interface, and the same atoms of each slab alone, for up to three pairs of endings. The values are those of the pair with the highest work of separation less the cost of its two cuts, which is the potential's less what the bare slabs gain in DFT. That pair's bare substrate is then looked up in a table, made once beforehand, of the slabs that this library's calculations relaxed for the same cut of that face. The lowest in the same cell and on the same k-mesh is taken, unless one on another mesh, or in a smaller cell that tiles this one, is clearly lower. Any with more paired anions is passed over. The table's slab is run as it stands, in this cell and on this k-mesh, and here it's 0.19 J/m² lower than the search's own. So the work of separation, the substrate's bare levels and the dipole are that slab's. The bare film is the search's own, and may not be its lowest. The field that carries the joined cell's band edges to the interface is still fitted with the search's own slab. Band edges are those of the unstrained bulk crystals in HSE06, plus any spin–orbit shift, lined up by the atoms' potentials in each slab's middle, and followed to the interface along any field there. The spin–orbit shifts of InP are from r²SCAN in VASP.", "check_against_measurements": {"summary": "The barriers were compared with published measurements on 249 pairs, whatever face was measured and with a pair's two barriers related by its measured gap, and were 0.45 eV off for electrons and 0.53 for holes (root mean square), with the largest misses on wide gaps. Their differences between two substrates under one metal beat predicting none, though for electrons only narrowly without the gaps of over 5 eV, but those between two metals on one substrate didn't: they were 0.44 eV off against 0.38, though 70% of those measured at 0.2 eV or more had the right sign. The works were compared with those of 62 pairs, mostly from liquid drops on ceramics or glass and then raised by 28% (the median by which the solid metals' calculated surface energies exceed their liquids' measured surface tensions), and were 0.76 J/m² too high on average, most of all on nitrides, SiC and diamond, and their differences were worse than predicting none (1.04 against 0.54 J/m²). The dipole is unchecked. Where two metals' barriers were calculated to differ by 0.65 eV or more, the measured difference was typically a third of that, so a ranking of metals is the calculation's, and may not hold in real contacts. The 25 electron barriers that were calculated at 0.6 eV or less, with 1.5 eV or more for holes, were 0.5 eV too low on average. About a fifth of the library was added after this comparison: most of its magnets, ordered alloys and semimetals, every crystal of over 24 atoms, and those with Pr, Nd or a noble gas. Eleven electron barriers with those metals, seven of them Cr's, were then 0.77 eV off, or 0.43 without Cr on BN, which was 2.2 eV too low. Three more were stopped unfinished.", "properties": {"electron barrier": {"bar": "missed, with an error in a change of substrate of 0.63 eV, against a bar of 0.40 and 1.31 for predicting no change", "least_change_taken_as_resolved": "0.65 eV"}, "hole barrier": {"bar": "missed, with an error in a change of substrate of 0.80 eV, against a bar of 0.40 and 1.71 for predicting no change", "least_change_taken_as_resolved": "0.8 eV"}}, "failed": {"a barrier's change between two metals on one substrate": "an error of 0.44 eV, against a bar of 0.40 and 0.38 for predicting no change", "work of separation": "an error in a change of 1.04 J/m², against a bar of 0.45 and 0.54 for predicting no change"}}, "known_limit": "Against measurements of liquid metals on crystals with a gap, this method's works of separation did worse than predicting no change. They are those of ideal, clean faces, and can be many times the measured ones, above all on diamond, SiC and nitrides. Our DFT code often warns that a k-mesh, which is shifted off Γ, lacks the crystal's symmetry. For 107 bulk crystals with that warning, the HSE06 gaps were within 0.1 eV of VASP's. Its effect on the slabs is untested.", "warnings": ["Nothing tests how far the two crystals would react in time, or whether this interface could be grown. Other faces, endings or oxygen contents can give very different values."], "caution": "Some of these results are doubtful; see the notes after them.", "substrate": {"formula": "InP", "space_group": "F-43m", "lattice_lengths_A": [5.886, 5.886, 5.886], "face": "(100)", "cells_in_the_ending": 2, "outer_planes_before_relaxing": "P, In₂ at 1.5 Å, P₂ at 2.9 Å", "on_the_relaxed_bare_face": "each element's outermost atom lies at a depth of 0.0 Å for P and 1.0 Å for In", "hse06_gap_eV": 1.38, "r2scan_rvv10_gap_without_spin_orbit_coupling_eV": 1.06, "spin_orbit_coupling_included": true, "bare_ionisation_energy_eV": 5.82, "bare_electron_affinity_eV": 4.43}, "film": {"formula": "TiGa3", "space_group": "I4/mmm", "lattice_lengths_A": [3.751, 3.751, 8.709], "face": "(001)", "cells_in_the_ending": 1, "outer_planes_before_relaxing": "TiGa, Ga₂ at 2.2 Å", "on_the_relaxed_bare_face": "each element's outermost atom lies at a depth of 0.0 Å for Ga and 0.4 Å for Ti", "note": "The lattice lengths are the unstrained crystal's, and the bare levels the strained film's.", "bare_work_function_eV": 4.38}, "fit": "5 cells of TiGa₃(001) on 4 of InP(100), with [2-10] along [01-1], in 69.3 Å² and 124 atoms; the film is strained by −0.8% and −0.8% in the plane and +0.6% along its normal", "values": {"electron_barrier_eV": 0.67, "hole_barrier_eV": 0.71, "work_of_separation_J_per_m2": 2.15, "shortest_distance_across_A": 2.43, "interface_dipole_eV": -0.72}, "standard_errors": {}, "definitions": {"electron_barrier_eV": "The substrate's conduction edge less the Fermi level.", "hole_barrier_eV": "The Fermi level less the substrate's valence edge.", "work_of_separation_J_per_m2": "The energy to part the interface into two relaxed slabs, with the film still strained.", "shortest_distance_across_A": "The shortest distance between an atom of the substrate and one of the film.", "interface_dipole_eV": "How far joining raises the film's levels against the substrate's, from where a common vacuum level puts them."}, "search": ["the learned potential PET-MAD, with D3's dispersion, relaxed 32 placings of 4 pairs of endings, and has a work of separation of 2.45 J/m² for this one, against its own bare slabs", "InP(100) is made neutral by a partly filled outer plane, and ends, before relaxing and in 2 cells of its face, in P, In₂ at 1.5 Å, P₂ at 2.9 Å", "TiGa₃ ends, before relaxing and in one cell of its face, in TiGa, Ga₂ at 2.2 Å"], "other_endings": null, "bonding": "shortest distance across 2.43 Å (Ga–P, the film's atom first); contacts within 1.17 times their covalent radii and 0.7 Å of both atoms' shortest: Ga–P 5.8 per nm² at 2.43–2.50 Å, Ti–P 5.8 per nm² at 2.47–2.49 Å, Ga–In 5.8 per nm² at 2.82–2.89 Å, Ti–In 5.8 per nm² at 3.01–3.02 Å", "structure": {"cell_A": [[0.0, 8.324, 0.0], [-8.324, 0.0, 0.0], [0.0, 0.0, 50.4]], "symbols": "P In In P P In In P P In In P P In In P P In In P P In In P P In In P P In In P P In In P P In In P P In In P P In In P P In In P P In In P P In In P P In In P Ga Ga Ti Ga Ga Ga Ti Ga Ga Ga Ti Ga Ga Ga Ti Ga Ga Ga Ti Ga Ga Ga Ti Ga Ga Ga Ti Ga Ga Ga Ti Ga Ga Ga Ti Ga Ga Ga Ti Ga Ga Ga Ti Ga Ga Ga Ti Ga Ga Ga Ti Ga Ga Ga Ti Ga Ga Ga Ti Ga", "substrate_atoms": 64, "positions_from_the_learned_potential_A": [[-8.32, 6.19, 7.21], [-5.77, 2.09, 9.03], [-2.56, 2.09, 9.04], [-2.09, 4.17, 10.45], [-6.24, 4.17, 10.44], [-0.0, 0.02, 11.94], [-0.0, 4.14, 11.94], [-0.0, 6.24, 13.4], [0.0, 2.08, 13.4], [-6.24, 2.08, 14.88], [-2.08, 2.08, 14.88], [-2.08, 4.16, 16.35], [-6.24, 4.16, 16.35], [-0.0, 0.0, 17.82], [0.0, 4.16, 17.82], [-0.0, 6.24, 19.29], [0.0, 2.08, 19.29], [-6.24, 2.08, 20.76], [-2.08, 2.08, 20.76], [-2.08, 4.16, 22.23], [-6.24, 4.16, 22.23], [-0.0, 0.0, 23.71], [0.0, 4.16, 23.71], [0.0, 6.24, 25.18], [0.0, 2.08, 25.18], [-6.27, 2.06, 26.65], [-6.21, 6.24, 26.66], [-2.19, 4.17, 28.13], [-6.24, 4.14, 28.11], [-8.29, 8.05, 29.48], [-0.04, 4.44, 29.49], [-0.01, 2.08, 30.71], [-4.16, 2.03, 7.21], [-1.61, 6.25, 9.03], [-6.72, 6.25, 9.04], [-6.25, 0.01, 10.45], [-2.08, 0.0, 10.44], [-4.17, 4.19, 11.94], [-4.16, 8.3, 11.94], [-4.16, 2.08, 13.4], [-4.16, 6.24, 13.4], [-2.08, 6.24, 14.88], [-6.24, 6.24, 14.88], [-6.24, 0.0, 16.35], [-2.08, 0.0, 16.35], [-4.16, 4.16, 17.82], [-4.16, 0.0, 17.82], [-4.16, 2.08, 19.29], [-4.16, 6.24, 19.29], [-2.08, 6.24, 20.76], [-6.24, 6.24, 20.76], [-6.24, 0.0, 22.23], [-2.08, 0.0, 22.23], [-4.16, 4.16, 23.71], [-4.16, 0.0, 23.71], [-4.16, 2.08, 25.18], [-4.16, 6.24, 25.18], [-2.12, 6.24, 26.66], [-2.06, 2.11, 26.64], [-6.14, 8.32, 28.14], [-2.08, 0.02, 28.1], [-4.26, 3.64, 29.69], [-4.07, 0.52, 29.69], [-4.17, 6.24, 30.74], [-0.02, 2.09, 43.18], [-0.85, 7.91, 43.19], [-7.51, 0.42, 40.93], [-1.68, 1.25, 41.05], [-0.85, 7.91, 38.82], [-0.01, 2.08, 38.82], [-1.68, 1.25, 36.65], [-7.51, 0.42, 36.64], [-0.01, 2.08, 34.49], [-0.86, 7.9, 34.46], [-4.17, 2.08, 32.29], [-1.75, 1.26, 32.24], [-5.01, 3.75, 43.18], [-5.84, 1.25, 43.19], [-4.18, 2.08, 40.93], [-6.67, 2.92, 41.05], [-5.84, 1.25, 38.82], [-5.01, 3.75, 38.82], [-6.67, 2.92, 36.65], [-4.17, 2.08, 36.67], [-4.97, 3.75, 34.49], [-5.85, 1.28, 34.48], [-0.77, 3.77, 32.36], [-6.59, 2.9, 32.23], [-6.68, 7.08, 43.18], [-7.51, 4.58, 43.19], [-5.84, 5.41, 40.93], [-0.01, 6.24, 41.05], [-7.51, 4.58, 38.82], [-6.67, 7.08, 38.82], [-0.01, 6.25, 36.65], [-5.84, 5.41, 36.65], [-6.69, 7.08, 34.46], [-7.49, 4.59, 34.46], [-2.53, 7.08, 32.35], [-0.01, 6.25, 31.64], [-3.35, 0.42, 43.18], [-4.18, 6.25, 43.19], [-2.51, 7.08, 40.93], [-5.01, 7.91, 41.05], [-4.18, 6.24, 38.82], [-3.34, 0.42, 38.82], [-5.01, 7.92, 36.65], [-2.51, 7.08, 36.65], [-3.38, 0.41, 34.49], [-4.18, 6.25, 34.51], [-7.58, 0.39, 32.36], [-5.09, 7.96, 32.3], [-1.68, 5.42, 43.18], [-2.51, 2.92, 43.19], [-0.85, 3.75, 40.93], [-3.34, 4.58, 41.05], [-2.51, 2.92, 38.82], [-1.68, 5.41, 38.82], [-3.34, 4.58, 36.65], [-0.84, 3.75, 36.64], [-1.66, 5.41, 34.46], [-2.5, 2.88, 34.49], [-5.82, 5.41, 32.36], [-3.26, 4.53, 32.31]], "relaxed_positions_A": [[-8.32, 6.19, 7.21], [-5.77, 2.09, 9.03], [-2.56, 2.09, 9.04], [-2.09, 4.17, 10.45], [-6.24, 4.17, 10.44], [-0.0, 0.02, 11.94], [-0.0, 4.14, 11.94], [0.0, 6.24, 13.4], [0.0, 2.08, 13.4], [-6.24, 2.08, 14.88], [-2.08, 2.08, 14.88], [-2.08, 4.16, 16.35], [-6.24, 4.16, 16.35], [0.0, 0.0, 17.82], [0.0, 4.16, 17.82], [0.0, 6.24, 19.29], [0.0, 2.08, 19.29], [-6.24, 2.08, 20.76], [-2.08, 2.08, 20.76], [-2.08, 4.16, 22.23], [-6.24, 4.16, 22.23], [0.0, 0.0, 23.71], [0.0, 4.16, 23.71], [0.0, 6.24, 25.18], [0.0, 2.08, 25.18], [-6.27, 2.06, 26.65], [-6.2, 6.25, 26.66], [-2.24, 4.16, 28.14], [-6.28, 4.14, 28.11], [-8.24, 8.02, 29.49], [-0.09, 4.47, 29.49], [-0.01, 2.08, 30.68], [-4.16, 2.03, 7.21], [-1.61, 6.25, 9.03], [-6.72, 6.25, 9.04], [-6.25, 0.01, 10.45], [-2.08, 0.0, 10.44], [-4.17, 4.19, 11.94], [-4.16, 8.3, 11.94], [-4.16, 2.08, 13.4], [-4.16, 6.24, 13.4], [-2.08, 6.24, 14.88], [-6.24, 6.24, 14.88], [-6.24, 0.0, 16.35], [-2.08, 0.0, 16.35], [-4.16, 4.16, 17.82], [-4.16, 0.0, 17.82], [-4.16, 2.08, 19.29], [-4.16, 6.24, 19.29], [-2.08, 6.24, 20.76], [-6.24, 6.24, 20.76], [-6.24, 0.0, 22.23], [-2.08, 0.0, 22.23], [-4.16, 4.16, 23.71], [-4.16, 0.0, 23.71], [-4.16, 2.08, 25.18], [-4.16, 6.24, 25.18], [-2.12, 6.24, 26.66], [-2.06, 2.1, 26.65], [-6.09, 8.33, 28.14], [-2.05, 0.02, 28.12], [-4.31, 3.62, 29.71], [-4.02, 0.54, 29.71], [-4.17, 6.25, 30.67], [-0.02, 2.09, 43.22], [-0.85, 7.91, 43.23], [-7.51, 0.42, 40.97], [-1.68, 1.25, 41.09], [-0.84, 7.91, 38.86], [-0.01, 2.09, 38.86], [-1.68, 1.25, 36.67], [-7.51, 0.42, 36.65], [-0.01, 2.08, 34.45], [-0.88, 7.91, 34.47], [-4.17, 2.08, 32.3], [-1.76, 1.25, 32.14], [-5.01, 3.76, 43.22], [-5.84, 1.26, 43.23], [-4.18, 2.08, 40.97], [-6.67, 2.92, 41.09], [-5.84, 1.25, 38.86], [-5.01, 3.75, 38.86], [-6.67, 2.92, 36.67], [-4.18, 2.08, 36.7], [-4.97, 3.74, 34.48], [-5.85, 1.27, 34.51], [-0.77, 3.76, 32.35], [-6.58, 2.92, 32.14], [-6.67, 7.08, 43.22], [-7.51, 4.58, 43.23], [-5.84, 5.41, 40.97], [-0.01, 6.25, 41.09], [-7.5, 4.58, 38.86], [-6.67, 7.08, 38.86], [-0.01, 6.25, 36.66], [-5.84, 5.42, 36.65], [-6.7, 7.09, 34.46], [-7.47, 4.59, 34.47], [-2.54, 7.08, 32.32], [-0.01, 6.25, 31.68], [-3.34, 0.43, 43.22], [-4.18, 6.25, 43.23], [-2.51, 7.08, 40.97], [-5.01, 7.91, 41.09], [-4.17, 6.25, 38.86], [-3.34, 0.42, 38.86], [-5.01, 7.91, 36.67], [-2.51, 7.08, 36.65], [-3.38, 0.43, 34.48], [-4.18, 6.25, 34.47], [-7.58, 0.41, 32.35], [-5.12, 7.96, 32.22], [-1.68, 5.42, 43.22], [-2.51, 2.92, 43.23], [-0.85, 3.75, 40.97], [-3.34, 4.58, 41.09], [-2.51, 2.92, 38.86], [-1.68, 5.42, 38.86], [-3.34, 4.58, 36.67], [-0.84, 3.75, 36.65], [-1.65, 5.4, 34.46], [-2.5, 2.9, 34.51], [-5.81, 5.42, 32.32], [-3.23, 4.53, 32.22]], "largest_force_eV_per_A": 0.018}, "notes_on_the_results": {"warnings": ["The slab of InP carries a field, by which its levels are put 0.28 eV higher at the interface than in its middle. The values are less sure for that.", "Alone, the slab of InP has states deep in its gap, as a face that isn't fully reconstructed does. Its bare levels, the dipole and the work may therefore be far from a real surface's, and so may the line-up where the crystals hardly bond.", "Alone, the slab of InP has rearranged, moving an atom of P by 4.3 Å. Its bare levels are that slab's, and the work is measured against it.", "The method joins the film to the table's slab again only where under 0.5 J/m² of work is left, so this joined cell is the search's own, and may not be the lowest. A lower one would have a higher work, and could have another line-up and dipole.", "The comparison with measurements had each search's own bare slabs and joined cell, so it doesn't test a work that is found this way."], "why_null": "Values of other_endings that aren't known to be sound are left out."}, "run_times": ["structure search with the learned potential PET-MAD and D3 (124 atoms): 193 s on 16 vCPUs (Intel Xeon).", "r²SCAN+rVV10 potentials and edges of a bulk crystal in our DFT code (2 atoms): 13 s on 16 vCPUs (Intel Xeon).", "HSE06 band edges of a bulk crystal in our DFT code (2 atoms): 19 s on 16 vCPUs (Intel Xeon).", "r²SCAN+rVV10 relaxation of a slab in our DFT code, 7 runs (60 to 124 atoms): 44 to 330 s each on 16 vCPUs (Intel Xeon).", "r²SCAN+rVV10 single point of a slab in our DFT code, 7 runs (60 to 124 atoms): 53 to 441 s each on 16 vCPUs (AMD EPYC, Intel Xeon).", "r²SCAN+rVV10 single point of the table's slab in our DFT code (64 atoms): 64 s on 16 vCPUs (AMD EPYC).", "HSE06 band edges of InP, at listed points and over the zone, in our DFT code (2 atoms): 7 s on 16 vCPUs (AMD EPYC)."]}